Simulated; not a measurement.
{"formula": "Nb2VS4", "space_group": "C2/m", "property": "plasma frequency and Fermi velocity", "method": {"name": "r²SCAN", "program": "The DFT code and BoltzTraP2 26.3.1", "known_error": "In our tests on 28 metals, its plasma frequencies missed the measured ones by 13% in the median and were mostly too high, most of all in the magnets Fe and FeSn, at 1.7 and 2.6 times the measured."}, "notes": ["BoltzTraP2 interpolated the bands from 10099 irreducible k-points. The sums over the Fermi surface are at 300 K, without spin–orbit coupling, averaged over magnetic domains. The plasma frequency is Drude's, unscreened. All electrons are taken to have one mean free path λ, which isn't calculated. Correlations that make electrons heavier are left out.", "These are the figures of the magnetic order that is given, and can change much with that order.", "The remaining notes are on the crystal's structure and ground state.", "Without a U, r²SCAN can turn an insulating sulfide or selenide with moments into a metal, as r²SCAN did GaV₄S₈ in our tests, though most such metals had no gap in HSE06 either.", "r²SCAN can give a metal moments that are too large, or that the real one lacks, and can choose the wrong order."], "values": {"plasma_frequency_eV": 1.63, "rms_fermi_velocity_1e5_m_per_s": 2.59, "resistivity_times_mean_free_path_1e-16_ohm_m2": 53.6, "lowest_plasma_frequency_eV": 0.9, "highest_plasma_frequency_eV": 2.23, "resistivity_times_mean_free_path_along_best_axis_1e-16_ohm_m2": 32.2, "resistivity_times_mean_free_path_along_worst_axis_1e-16_ohm_m2": 147}, "structure": {"cell": {"a": 13.129, "b": 3.4, "c": 6.041, "beta": 115.59}, "sites": [["Nb", "4i", 0.2588, 0, 0.3161], ["V", "2a", 0, 0, 0], ["S", "4i", 0.1046, 0, 0.4435], ["S", "4i", 0.3644, 0, 0.021]], "relaxed_in": "r²SCAN", "starting_structure": "a guess, made by putting other elements into another crystal's structure, and relaxing or resizing it with learned potentials"}, "ground_state": {"method": "r²SCAN", "program": "dft", "energy_above_hull_meV_per_atom": 33, "magnetic_order": "antiferromagnetic"}, "notes_on_the_results": {"notes": ["The plasma frequency is 2.23 eV along b, 1.46 at 29° from the normal to the ab plane and 0.90 at 9° from [10−1], with a root mean square of 1.63. On their own k-mesh, these sums have 0.26 states per eV and atom at the Fermi level.", "The resistivity times λ is 32.2 × 10⁻¹⁶ Ω m² along b, 55.2 at 31° from [101] and 147 at 13° from [10−1], with a harmonic mean of 53.6."]}, "run_times": {"this_property": ["r²SCAN single point with band energies, 27 runs (14 atoms, 392 k-points, spin-polarised): from 36 s (bands at 170 k-points) to 80 s (bands at 722 k-points) on 16 vCPUs (AMD EPYC), summing to 23 min.", "BoltzTraP2, band interpolation and Boltzmann transport, 3 runs (14 atoms, 8 bands): from 4 s (170 irreducible k-points) to 9 s (1,250 irreducible k-points) on 4 vCPUs (AMD EPYC), summing to 17 s.", "BoltzTraP2, band interpolation and Boltzmann transport, 2 runs (14 atoms, 10 bands): 36 s (3,422 irreducible k-points) and 5.6 min (10,099 irreducible k-points) on 32 vCPUs (AMD EPYC).", "Together these used 9.6 vCPU-hours."]}}